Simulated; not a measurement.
{"material": "Pna2₁ MgGeN₂(120) on I4₁/a CaMoO₄(101)", "family": "junctions of semiconductors and insulators", "design": {"substrate": "CaMoO4", "film": "MgGeN2", "fit": 1}, "method": "One abrupt interface between two stoichiometric slabs in vacuum, at 0 K, with the film strained to the substrate. Indices are on the axes of each space group's standard setting. Each crystal was relaxed beforehand in r²SCAN+rVV10 in VASP. The learned potential PET-MAD ranked its faces and endings, and with D3 chose the arrangement, and but for magnetic metals and some other magnets set the film's thinning and inner displacements and each slab's far face, which DFT holds as they are. r²SCAN+rVV10 in our DFT code (PAW, 480 eV, dipole correction) relaxed up to 6 Å on each side of the interface, and the same atoms of each slab alone, for up to three pairs of endings. The values are those of the pair with the highest work of separation less the cost of its two cuts, which is the potential's less what the bare slabs gain in DFT. Band edges are those of the unstrained bulk crystals in HSE06, plus any spin–orbit shift from r²SCAN in VASP, lined up by the atoms' potentials in each slab's middle, and followed to the interface along any field there.", "check_against_measurements": {"summary": "The valence offsets were compared with published measurements on 103 pairs, whatever face was measured, and the conduction offsets on 40, many of them derived from measured gaps. They were 0.91 and 0.93 eV off (root mean square). Half of the valence offsets were within 0.38 eV, but 19 missed by over 1 eV, and the worst by 3.9 eV. Sorted afterwards, those with a face that is said to be made neutral by a partly filled plane, or with a warning of a field, did no better than predicting no change, and those with a gap of over 6 eV were about 1.2 eV off. The work and the dipole are unchecked. About a fifth of the library was added after this comparison: most of its magnets, ordered alloys and semimetals, every crystal of over 24 atoms, and those with Pr, Nd or a noble gas.", "properties": {"valence offset": {"bar": "missed, with a mean error in a change of 0.92 eV, against a bar of 0.35 and 1.76 for predicting no change", "least_change_taken_as_resolved": "0.95 eV"}, "conduction offset": {"bar": "missed, with a mean error in a change of 0.70 eV, against a bar of 0.35 and 1.42 for predicting no change", "least_change_taken_as_resolved": "0.95 eV"}}}, "known_limit": "Our DFT code often warns that a k-mesh, which is shifted off Γ, lacks the crystal's symmetry. For 107 bulk crystals with that warning, the HSE06 gaps were within 0.1 eV of VASP's. Its effect on the slabs is untested.", "warnings": ["Nothing tests how far the two crystals would react in time, or whether this interface could be grown. Other faces, endings or oxygen contents can give very different values."], "caution": "Some of these results are doubtful; see the notes after them.", "substrate": {"formula": "CaMoO4", "space_group": "I4_1/a", "lattice_lengths_A": [5.209, 5.209, 11.305], "face": "(101)", "cells_in_the_ending": 1, "outer_planes_before_relaxing": "CaO, O at 0.4 Å, O at 0.8 Å, Mo at 1.2 Å", "on_the_relaxed_bare_face": "each element's outermost atom lies at a depth of 0.0 Å for O, 0.4 Å for Ca and 1.2 Å for Mo", "hse06_gap_eV": 4.82, "r2scan_rvv10_gap_without_spin_orbit_coupling_eV": 3.75, "spin_orbit_coupling_included": true, "bare_ionisation_energy_eV": 6.98, "bare_electron_affinity_eV": 2.17}, "film": {"formula": "MgGeN2", "space_group": "Pna2_1", "lattice_lengths_A": [5.491, 6.593, 5.162], "face": "(120)", "cells_in_the_ending": 1, "outer_planes_before_relaxing": "Mg₂Ge₂N₃, N at 0.3 Å, Mg₂Ge₂N₃ at 1.1 Å, N at 1.3 Å", "on_the_relaxed_bare_face": "each element's outermost atom lies at a depth of 0.0 Å for N, 0.3 Å for Mg and 0.5 Å for Ge", "note": "The lattice lengths are the unstrained crystal's, and the bare levels the strained film's.", "hse06_gap_eV": 4.17, "r2scan_rvv10_gap_without_spin_orbit_coupling_eV": 3.33, "spin_orbit_coupling_included": true, "bare_ionisation_energy_eV": 6.53, "bare_electron_affinity_eV": 2.36}, "fit": "1 cell of MgGeN₂(120) on 2 of CaMoO₄(101), with [001] along [010], in 64.8 Å² and 208 atoms; the film is strained by +0.9% and −2.8% in the plane and +0.7% along its normal", "values": {"valence_offset_eV": 2.14, "conduction_offset_eV": 1.49, "work_of_separation_J_per_m2": 1.16, "shortest_distance_across_A": 1.87, "interface_dipole_eV": 1.68, "alignment": "staggered (type II), with the lower conduction edge in CaMoO₄ and the higher valence edge in MgGeN₂"}, "standard_errors": {}, "definitions": {"valence_offset_eV": "The film's valence edge less the substrate's.", "conduction_offset_eV": "The film's conduction edge less the substrate's.", "work_of_separation_J_per_m2": "The energy to part the interface into two relaxed slabs, with the film still strained.", "shortest_distance_across_A": "The shortest distance between an atom of the substrate and one of the film.", "interface_dipole_eV": "How far joining raises the film's levels against the substrate's, from where a common vacuum level puts them."}, "search": ["the learned potential PET-MAD, with D3's dispersion, relaxed 32 placings, and has a work of separation of 1.22 J/m² for this one", "CaMoO₄ ends, before relaxing and in one cell of its face, in CaO, O at 0.4 Å, O at 0.8 Å, Mo at 1.2 Å", "MgGeN₂ ends, before relaxing and in one cell of its face, in Mg₂Ge₂N₃, N at 0.3 Å, Mg₂Ge₂N₃ at 1.1 Å, N at 1.3 Å"], "other_endings": [], "bonding": "shortest distance across 1.87 Å (Ge–O, the film's atom first); contacts within 1.17 times their covalent radii and 0.7 Å of both atoms' shortest: Ge–O 3.1 per nm² at 1.87–2.03 Å, Mg–O 3.1 per nm² at 2.09–2.23 Å, N–Ca 7.7 per nm² at 2.32–2.80 Å, Mg–Ca 1.5 per nm² at 2.86 Å, Ge–Ca 1.5 per nm² at 2.97 Å", "structure": {"cell_A": [[5.209, 0.0, 0.0], [0.0, 12.447, 0.0], [0.0, 0.0, 51.2]], "symbols": "Ca O O O Mo O O Mo O O O Ca Ca O O O Mo O O Mo O O O Ca Ca O O O Mo O O Mo O O O Ca Ca O O O Mo O O Mo O O O Ca Ca O O O Mo O O Mo O O O Ca Ca O O O Mo O O Mo O O O Ca Ca O O O Mo O O Mo O O O Ca Ca O O O Mo O O Mo O O O Ca N N Ge Ge Mg Mg N N N N Mg Mg Ge Ge N N N N Ge Ge Mg Mg N N N N Mg Mg Ge Ge N N N N Ge Ge Mg Mg N N N N Mg Mg Ge Ge N N N N Ge Ge Mg Mg N N N N Mg Mg Ge Ge N N N N Ge Ge Mg Mg N N N N Mg Mg Ge Ge N N N N Ge Ge Mg Mg N N N N Mg Mg Ge Ge N N N N Ge Ge Mg Mg N N N N Mg Mg Ge Ge N N", "substrate_atoms": 96, "positions_from_the_learned_potential_A": [[2.66, 1.23, 7.08], [1.53, 5.68, 6.66], [3.22, 3.43, 7.06], [0.7, 2.51, 7.58], [2.57, 4.87, 7.83], [3.96, 5.95, 8.17], [3.96, 1.04, 8.91], [0.01, 2.28, 9.17], [1.73, 4.48, 9.37], [4.39, 3.67, 9.89], [1.32, 1.72, 10.24], [5.2, 5.88, 10.33], [2.6, 3.36, 11.48], [3.95, 1.32, 11.57], [3.4, 5.59, 11.95], [0.8, 4.78, 12.32], [0.0, 0.77, 12.69], [1.26, 1.99, 13.01], [3.95, 3.22, 13.55], [0.0, 4.43, 13.87], [4.41, 0.42, 14.24], [4.41, 5.84, 14.61], [1.26, 3.89, 15.0], [2.6, 1.86, 15.05], [2.6, 5.52, 16.23], [3.95, 3.5, 16.29], [0.8, 1.55, 16.68], [3.4, 0.74, 17.05], [0.0, 2.95, 17.42], [1.26, 4.17, 17.74], [3.95, 5.4, 18.28], [2.6, 0.39, 18.6], [4.41, 2.6, 18.97], [1.81, 1.79, 19.34], [1.25, 6.07, 19.76], [2.62, 4.03, 19.71], [5.11, 1.48, 20.96], [3.96, 5.66, 20.88], [0.89, 3.74, 21.28], [3.18, 2.67, 22.08], [0.14, 5.22, 21.93], [3.7, 0.01, 22.42], [0.65, 1.75, 23.17], [2.16, 2.61, 23.5], [4.62, 4.63, 23.37], [2.0, 4.14, 24.55], [2.81, 1.49, 24.7], [4.74, 12.38, 24.45], [0.05, 7.45, 7.08], [4.13, 11.9, 6.66], [0.62, 9.66, 7.06], [3.31, 8.74, 7.58], [5.17, 11.09, 7.83], [1.35, 12.17, 8.17], [1.36, 7.26, 8.91], [2.62, 8.5, 9.17], [4.34, 10.71, 9.37], [1.78, 9.89, 9.89], [3.92, 7.94, 10.24], [2.6, 12.1, 10.33], [5.2, 9.58, 11.48], [1.35, 7.55, 11.57], [0.8, 11.81, 11.95], [3.4, 11.0, 12.32], [2.6, 7.0, 12.69], [3.87, 8.21, 13.01], [1.34, 9.44, 13.55], [2.6, 10.65, 13.87], [1.81, 6.65, 14.24], [1.81, 12.06, 14.61], [3.87, 10.11, 15.0], [0.0, 8.09, 15.05], [0.0, 11.74, 16.23], [1.34, 9.72, 16.29], [3.4, 7.77, 16.68], [0.8, 6.96, 17.05], [2.6, 9.18, 17.42], [3.87, 10.39, 17.74], [1.34, 11.62, 18.28], [0.0, 6.61, 18.6], [1.81, 8.83, 18.97], [4.41, 8.02, 19.34], [3.86, 12.29, 19.73], [5.2, 10.27, 19.78], [2.7, 7.66, 20.92], [1.2, 11.83, 21.3], [3.43, 9.92, 21.45], [1.05, 9.13, 21.9], [2.51, 11.18, 22.3], [1.41, 6.4, 22.44], [4.22, 7.42, 22.99], [0.33, 8.53, 23.4], [1.99, 11.07, 24.06], [4.73, 9.93, 23.97], [1.71, 7.96, 24.57], [3.43, 6.02, 24.62], [2.32, 9.73, 44.54], [2.19, 0.6, 44.42], [4.04, 6.64, 43.99], [3.94, 9.75, 44.04], [4.15, 3.51, 44.26], [4.15, 0.43, 44.24], [2.33, 6.52, 44.27], [2.15, 3.57, 44.19], [4.78, 8.19, 43.52], [4.96, 5.21, 43.47], [1.63, 11.36, 43.55], [1.59, 8.23, 43.47], [1.66, 1.96, 43.42], [1.63, 5.07, 43.38], [4.79, 11.16, 43.3], [4.98, 2.01, 43.22], [2.37, 1.92, 41.66], [2.14, 5.18, 41.58], [4.21, 11.25, 41.49], [4.2, 1.9, 41.53], [4.24, 8.18, 41.41], [4.23, 5.0, 41.45], [2.36, 11.12, 41.5], [2.14, 8.18, 41.38], [4.78, 0.35, 40.69], [4.97, 9.85, 40.56], [1.64, 3.45, 40.56], [1.66, 0.36, 40.56], [1.61, 6.61, 40.53], [1.62, 9.74, 40.52], [4.77, 3.32, 40.47], [4.96, 6.6, 40.38], [2.36, 6.47, 38.84], [2.16, 9.77, 38.73], [4.22, 3.35, 38.69], [4.22, 6.47, 38.69], [4.25, 0.29, 38.67], [4.25, 9.62, 38.65], [2.36, 3.24, 38.64], [2.16, 0.3, 38.52], [4.76, 4.91, 37.85], [4.96, 1.97, 37.73], [1.65, 8.04, 37.71], [1.65, 4.92, 37.69], [1.61, 11.19, 37.68], [1.61, 1.86, 37.67], [4.77, 7.89, 37.63], [4.96, 11.19, 37.53], [2.36, 11.05, 35.99], [2.16, 1.89, 35.89], [4.22, 7.93, 35.85], [4.22, 11.04, 35.84], [4.25, 4.87, 35.83], [4.25, 1.74, 35.81], [2.36, 7.81, 35.79], [2.16, 4.88, 35.67], [4.76, 9.48, 35.0], [4.96, 6.55, 34.88], [1.65, 0.17, 34.87], [1.65, 9.49, 34.85], [1.61, 3.32, 34.83], [1.61, 6.43, 34.82], [4.77, 0.02, 34.79], [4.96, 3.31, 34.68], [2.36, 3.18, 33.15], [2.16, 6.47, 33.04], [4.22, 0.06, 33.0], [4.22, 3.17, 32.99], [4.25, 9.44, 32.98], [4.25, 6.32, 32.96], [2.36, 12.39, 32.95], [2.16, 9.45, 32.83], [4.76, 1.61, 32.15], [4.96, 11.12, 32.03], [1.65, 4.74, 32.02], [1.65, 1.62, 32.0], [1.61, 7.89, 31.99], [1.61, 11.01, 31.98], [4.77, 4.6, 31.94], [4.96, 7.89, 31.83], [2.35, 7.75, 30.29], [2.18, 11.02, 30.22], [4.22, 4.61, 30.15], [4.21, 7.76, 30.15], [4.27, 1.57, 30.13], [4.25, 10.87, 30.13], [2.36, 4.53, 30.09], [2.18, 1.59, 29.98], [4.76, 6.19, 29.35], [4.96, 3.24, 29.19], [1.62, 9.35, 29.15], [1.64, 6.19, 29.14], [1.65, 0.01, 29.17], [1.6, 3.13, 29.14], [4.73, 9.17, 29.06], [5.02, 12.43, 29.12], [2.46, 12.28, 27.5], [2.16, 3.22, 27.36], [4.19, 9.26, 27.24], [4.34, 12.35, 27.41], [4.2, 6.14, 27.4], [4.25, 2.99, 27.13], [2.31, 9.12, 27.2], [2.15, 6.16, 26.95], [4.83, 10.81, 26.53], [4.82, 7.79, 26.35], [1.74, 1.44, 26.47], [1.71, 10.8, 26.2], [1.33, 4.55, 26.39], [1.42, 7.76, 26.4], [4.97, 1.24, 26.37], [4.81, 4.68, 26.22]], "relaxed_positions_A": [[2.66, 1.23, 7.08], [1.53, 5.68, 6.66], [3.22, 3.43, 7.06], [0.7, 2.51, 7.58], [2.57, 4.87, 7.83], [3.96, 5.95, 8.17], [3.96, 1.04, 8.91], [0.01, 2.28, 9.17], [1.73, 4.48, 9.37], [4.39, 3.67, 9.89], [1.32, 1.72, 10.24], [5.2, 5.88, 10.33], [2.6, 3.36, 11.48], [3.95, 1.32, 11.57], [3.4, 5.59, 11.95], [0.8, 4.78, 12.32], [0.0, 0.77, 12.69], [1.26, 1.99, 13.01], [3.95, 3.22, 13.55], [0.0, 4.43, 13.87], [4.41, 0.42, 14.24], [4.41, 5.84, 14.61], [1.26, 3.89, 15.0], [2.6, 1.86, 15.05], [2.6, 5.52, 16.23], [3.95, 3.5, 16.29], [0.8, 1.55, 16.68], [3.4, 0.74, 17.05], [0.0, 2.95, 17.42], [1.26, 4.17, 17.74], [3.95, 5.4, 18.28], [2.6, 0.39, 18.6], [4.41, 2.6, 18.97], [1.81, 1.79, 19.34], [1.26, 6.07, 19.73], [2.63, 4.03, 19.75], [5.1, 1.48, 20.99], [3.96, 5.69, 20.87], [0.85, 3.75, 21.24], [3.16, 2.68, 22.04], [0.13, 5.23, 21.93], [3.71, 0.01, 22.4], [0.64, 1.79, 23.17], [2.18, 2.61, 23.5], [4.61, 4.62, 23.36], [2.01, 4.13, 24.53], [2.81, 1.46, 24.67], [4.71, 12.39, 24.47], [0.05, 7.45, 7.08], [4.13, 11.9, 6.66], [0.62, 9.66, 7.06], [3.31, 8.74, 7.58], [5.17, 11.09, 7.83], [1.35, 12.17, 8.17], [1.36, 7.26, 8.91], [2.62, 8.5, 9.17], [4.34, 10.71, 9.37], [1.78, 9.89, 9.89], [3.92, 7.94, 10.24], [2.6, 12.1, 10.33], [5.2, 9.58, 11.48], [1.35, 7.55, 11.57], [0.8, 11.81, 11.95], [3.4, 11.0, 12.32], [2.6, 7.0, 12.69], [3.87, 8.21, 13.01], [1.34, 9.44, 13.55], [2.6, 10.65, 13.87], [1.81, 6.65, 14.24], [1.81, 12.06, 14.61], [3.87, 10.11, 15.0], [0.0, 8.09, 15.05], [0.0, 11.74, 16.23], [1.34, 9.72, 16.29], [3.4, 7.77, 16.68], [0.8, 6.96, 17.05], [2.6, 9.18, 17.42], [3.87, 10.39, 17.74], [1.34, 11.62, 18.28], [0.0, 6.61, 18.6], [1.81, 8.83, 18.97], [4.41, 8.02, 19.34], [3.86, 12.28, 19.72], [5.21, 10.27, 19.82], [2.71, 7.67, 20.95], [1.21, 11.84, 21.28], [3.43, 9.91, 21.43], [1.03, 9.13, 21.88], [2.52, 11.18, 22.29], [1.42, 6.38, 22.42], [4.23, 7.41, 22.99], [0.33, 8.54, 23.4], [2.01, 11.05, 24.03], [4.73, 9.94, 23.96], [1.71, 7.97, 24.55], [3.45, 6.03, 24.65], [2.32, 9.76, 44.56], [2.19, 0.62, 44.43], [4.05, 6.66, 44.0], [3.95, 9.77, 44.05], [4.15, 3.54, 44.27], [4.15, 0.45, 44.25], [2.34, 6.55, 44.28], [2.15, 3.6, 44.21], [4.78, 8.22, 43.53], [4.96, 5.23, 43.49], [1.63, 11.39, 43.56], [1.6, 8.26, 43.49], [1.66, 1.99, 43.43], [1.63, 5.1, 43.4], [4.8, 11.19, 43.32], [4.99, 2.03, 43.23], [2.37, 1.95, 41.67], [2.15, 5.21, 41.59], [4.22, 11.28, 41.51], [4.21, 1.93, 41.55], [4.24, 8.21, 41.43], [4.24, 5.03, 41.46], [2.37, 11.14, 41.51], [2.15, 8.2, 41.4], [4.78, 0.37, 40.7], [4.98, 9.88, 40.58], [1.65, 3.48, 40.57], [1.66, 0.39, 40.57], [1.62, 6.64, 40.54], [1.63, 9.77, 40.54], [4.78, 3.35, 40.48], [4.97, 6.63, 40.39], [2.36, 6.5, 38.85], [2.17, 9.79, 38.75], [4.22, 3.38, 38.71], [4.22, 6.5, 38.7], [4.26, 0.32, 38.69], [4.26, 9.65, 38.67], [2.36, 3.27, 38.65], [2.16, 0.33, 38.53], [4.77, 4.94, 37.86], [4.97, 2.0, 37.74], [1.65, 8.07, 37.73], [1.65, 4.95, 37.71], [1.62, 11.22, 37.69], [1.62, 1.89, 37.69], [4.77, 7.92, 37.65], [4.97, 11.21, 37.54], [2.36, 11.08, 36.01], [2.17, 1.92, 35.9], [4.22, 7.96, 35.86], [4.22, 11.07, 35.85], [4.26, 4.89, 35.84], [4.26, 1.77, 35.82], [2.36, 7.84, 35.81], [2.16, 4.91, 35.69], [4.77, 9.51, 35.01], [4.97, 6.58, 34.89], [1.65, 0.2, 34.88], [1.65, 9.52, 34.86], [1.62, 3.35, 34.85], [1.62, 6.46, 34.84], [4.77, 0.05, 34.8], [4.97, 3.34, 34.69], [2.36, 3.2, 33.16], [2.17, 6.5, 33.05], [4.22, 0.08, 33.01], [4.22, 3.2, 33.01], [4.26, 9.47, 32.99], [4.26, 6.35, 32.97], [2.36, 12.41, 32.96], [2.16, 9.48, 32.84], [4.77, 1.64, 32.17], [4.97, 11.15, 32.05], [1.65, 4.77, 32.03], [1.65, 1.65, 32.01], [1.62, 7.92, 32.0], [1.62, 11.03, 31.99], [4.77, 4.62, 31.95], [4.97, 7.92, 31.85], [2.35, 7.78, 30.3], [2.19, 11.03, 30.22], [4.23, 4.63, 30.16], [4.22, 7.79, 30.16], [4.27, 1.59, 30.15], [4.26, 10.89, 30.15], [2.36, 4.55, 30.09], [2.19, 1.61, 29.99], [4.77, 6.21, 29.36], [4.96, 3.26, 29.19], [1.63, 9.37, 29.16], [1.64, 6.22, 29.16], [1.65, 0.02, 29.18], [1.61, 3.15, 29.15], [4.74, 9.19, 29.06], [5.02, 12.45, 29.13], [2.45, 12.3, 27.5], [2.16, 3.23, 27.36], [4.19, 9.27, 27.24], [4.34, 12.37, 27.42], [4.2, 6.16, 27.41], [4.25, 3.01, 27.15], [2.31, 9.14, 27.2], [2.17, 6.17, 26.92], [4.82, 10.83, 26.51], [4.82, 7.8, 26.32], [1.74, 1.46, 26.47], [1.7, 10.82, 26.23], [1.32, 4.56, 26.4], [1.42, 7.77, 26.39], [4.96, 1.26, 26.37], [4.81, 4.7, 26.21]], "largest_force_eV_per_A": 0.071}, "notes_on_the_results": {"warnings": ["The joined cell has rearranged, moving an atom of O in CaMoO₄ by 1.2 Å, and another search could end elsewhere."]}, "run_times": ["structure search with the learned potential PET-MAD and D3 (208 atoms): 599 s on 16 vCPUs (AMD EPYC).", "r²SCAN+rVV10 potentials and edges of a bulk crystal in our DFT code, 2 runs (12 to 16 atoms): 6 to 9 s each on 16 vCPUs (AMD EPYC).", "HSE06 band edges of a bulk crystal in our DFT code, 2 runs (12 to 16 atoms): 10 to 14 s each on 16 vCPUs (AMD EPYC).", "r²SCAN+rVV10 relaxation of a slab in our DFT code, 3 runs (96 to 208 atoms): 79 to 1,314 s each on 16 vCPUs (AMD EPYC, Intel Xeon).", "r²SCAN+rVV10 single point of a slab in our DFT code, 3 runs (96 to 208 atoms): 47 to 298 s each on 16 vCPUs (AMD EPYC, Intel Xeon)."]}